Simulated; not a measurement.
{"formula": "V4MnSi3", "space_group": "I4/mcm", "property": "Bader charges", "method": {"name": "r²SCAN, with Bader's analysis of the density", "program": "our DFT code", "known_error": "In our tests on over 100 crystals, our DFT code's and VASP's mean charges of an element differed by 0.01 e in the median, and by about 0.3 e at most, in perchlorates, where our DFT code's match a calculation with all the electrons."}, "notes": ["A Bader charge is not an oxidation state: in a salt it's usually smaller, and in an alloy it also counts how the atoms share the space.", "Our own script averages the atoms' charges, and gives any maximum of the density on a bond between two like atoms of a non-metal or metalloid to those atoms.", "Electrons between the atoms, as in an electride, count as an atom's unless the density has a maximum there.", "The remaining notes are on the crystal's structure and ground state.", "r²SCAN can give a metal moments that are too large, or that the real one lacks, and can choose the wrong order."], "caution": "The crystal's structure or ground state is in some doubt; see the notes after the results.", "values": {"mean_charges_e": {"V": 0.82, "Mn": 0.15, "Si": -1.14}, "mean_basin_volumes_Å3": {"V": 10.4, "Mn": 11.4, "Si": 16.1}}, "structure": {"cell": {"a": 9.29, "c": 4.699}, "sites": [["V", "16k", 0.0785, 0.2233, 0], ["Mn", "4b", 0, 0.5, 0.25], ["Si", "4a", 0, 0, 0.25], ["Si", "8h", 0.1619, 0.6619, 0]], "relaxed_in": "r²SCAN", "starting_structure": "a guess, made by putting other elements into a known structure and scaling its cell"}, "ground_state": {"method": "r²SCAN", "program": "our DFT code", "energy_above_hull_meV_per_atom": 6, "magnetic_order": "antiferromagnetic"}, "notes_on_the_results": {"notes": ["The remaining notes are on the crystal's structure and ground state.", "A non-collinear magnetic order, of which none was calculated, is likely to be lower.", "In its magnetic order, a distortion shifts atoms by up to 0.03 Å, which is averaged out in the structure that is given."]}, "run_times": {"this_property": ["Our DFT code, r²SCAN single point with Bader charges (32 atoms, 324 k-points, spin-polarised): 3.7 min on 16 vCPUs (AMD EPYC)."]}}